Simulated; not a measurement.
{"series": "Single impacts of Ar at 25 eV on Si(100), along the normal, aimed at point 1 of an evenly scattered sequence", "what_changes": "the surface's ending or coverage, and with it the atoms at the aim", "about": "These values are gathered from the members' own records, and the series may have further members that aren't given here. A pair of members is compared in the methods that have both. The methods disagree on it if two put it in opposite orders, each by more than any stated margin, and it's otherwise too close to tell if one is within that margin. Signs are counted likewise. A percentage is null where the mean size is within the margin. Agreement between methods doesn't show that they're right.", "quantities": [{"quantity": "the share of its energy that the projectile takes away, in %", "methods_and_checks": ["Each value is from one trajectory of a neutral atom into a slab at rest, by Born–Oppenheimer dynamics in VASP in the functional that is named. It hasn't been checked against measurements. The periodic cells are small, which can change what leaves and the damage. Such cells were tested against much larger ones with Ar, on a learned potential. Where either cell lost an atom off its top, both lost as many in about 70%. The counts of broken bonds differed by 28% of their mean. Bonds are judged by distance."], "members": [{"member": "Si(100)-(2×1), with one Br on each dimer atom", "note": "In r²SCAN: The Ar is reflected, and keeps 2.05 eV (8.2% of its energy). Nothing else leaves within 520 fs. Once relaxed, atoms of the slab that have moved by over 1 Å: 3 Br (the deepest began 2.1 Å above the host's top). The furthest move is 4.26 Å. Bonds between its remaining atoms that are broken: 2 Si–Br and 1 Si–Si. New ones: 3 Si–Br (2.30 to 2.36 Å).", "r²SCAN": 8.2}, {"member": "Si(100)-(2×1), with one Cl on each dimer atom", "note": "In r²SCAN: The Ar hasn't left by the end, when it's 3.2 Å beneath the host's top, with 0.1 eV of kinetic energy. Nothing leaves within 569 fs. The impact reaches the slab's back, so the slab wasn't relaxed. Its own record lists a doubt.", "r²SCAN": 0.0}, {"member": "Si(100)-(2×1), with one F on each dimer atom", "note": "In r²SCAN: The Ar hasn't left by the end, when it's 3.6 Å beneath the host's top, with 0.3 eV of kinetic energy. Once relaxed it lies 3.4 Å beneath the host's top, 2.86 Å from the nearest Si. Nothing leaves within 549 fs. Once relaxed, atoms of the slab that have moved by over 1 Å: 3 Si (the deepest began 3.8 Å beneath the host's top). The furthest move is 2.05 Å. Bonds between its remaining atoms that are broken: 3 Si–Si. New ones: 2 Si–Si (2.33 to 2.48 Å)."}, {"member": "Si(100)-(2×1), with one H on each dimer atom", "note": "In r²SCAN: The Ar hasn't left by the end, when it's 3.4 Å beneath the host's top, with 0.0 eV of kinetic energy. Nothing leaves within 552 fs. The impact reaches the slab's back, so the slab wasn't relaxed. Its own record lists a doubt.", "r²SCAN": 0.0}, {"member": "Si(100)-(2×1), with one NH₂ and one H on each dimer, and every NH₂ on the same side of the row", "note": "In r²SCAN: The Ar hasn't left by the end, when it's 1.3 Å beneath the host's top, with 0.1 eV of kinetic energy. Once relaxed it lies 0.8 Å beneath the host's top, 2.61 Å from the nearest Si. Nothing leaves within 564 fs. Once relaxed, atoms of the slab that have moved by over 1 Å: 1 Si and 3 H (the deepest began 2.5 Å beneath the host's top), of which 1 took a like atom's place (1 with no change of bonds, as when a group turns). The furthest move is 2.11 Å. Bonds between its remaining atoms that are broken: 2 Si–Si. New ones: none. Its own record lists a doubt."}, {"member": "Si(100)-(2×1), with one OH and one H on each dimer, and every OH on the same side of the row", "note": "In r²SCAN: The Ar is reflected, and keeps 2.43 eV (9.7% of its energy). Nothing else leaves within 415 fs. No bond is left broken or new. Its own record lists a doubt.", "r²SCAN": 9.7}, {"member": "bare Si(100), with buckled dimers (p(2×2))", "note": "In r²SCAN: The Ar is reflected, and keeps 1.07 eV (4.3% of its energy). Nothing else leaves within 463 fs. No bond is left broken or new.", "r²SCAN": 4.3}, {"member": "Si(100)-(2×1), with one H on each dimer atom, after adding 2.5 HCl per nm²", "note": "In r²SCAN: The Ar is reflected, and keeps 0.96 eV (3.8% of its energy). Nothing else leaves within 438 fs. Once relaxed, atoms of the slab that have moved by over 1 Å: 3 Si, 2 Cl and 1 H (the deepest began 4.7 Å beneath the host's top), of which 1 took a like atom's place. The furthest move is 4.03 Å. Bonds between its remaining atoms that are broken: 6 Si–Si and 1 Si–H. New ones: 6 Si–Si and 1 Si–H (1.49 to 2.51 Å). Its own record lists a doubt.", "r²SCAN": 3.8, "PBEsol": 4.6, "RPBE": 5.9}, {"member": "Si(100)-(2×1), with one Cl on each dimer atom, after 3.4 exchanges per nm² of Cl for F", "note": "In r²SCAN: The Ar is reflected, and keeps 1.16 eV (4.6% of its energy). Nothing else leaves within 551 fs. No bond is left broken or new.", "r²SCAN": 4.6}, {"member": "Si(100)-(2×1), with one H on each dimer atom, after 3.4 exchanges per nm² of H for F", "note": "In r²SCAN: The Ar is reflected, and keeps 4.40 eV (17.6% of its energy). Nothing else leaves within 339 fs. Once relaxed, atoms of the slab that have moved by over 1 Å: 1 F (it began 1.5 Å above the host's top). The furthest move is 3.41 Å. Bonds between its remaining atoms that are broken: 1 Si–Si and 1 Si–F. New ones: 1 Si–F (1.62 Å).", "r²SCAN": 17.6}, {"member": "Si(100)-(2×1), with one OH and one H on each dimer, and every OH on the same side of the row, after 3.4 exchanges per nm² of OH for Cl", "note": "In r²SCAN: The Ar is reflected, and keeps 1.67 eV (6.7% of its energy). Nothing else leaves within 533 fs. Once relaxed, atoms of the slab that have moved by over 1 Å: 1 Cl and 1 H (the deepest began 1.4 Å above the host's top). The furthest move is 3.26 Å. Bonds between its remaining atoms that are broken: 1 Si–Si and 1 Si–Cl. New ones: 1 Si–Cl (2.08 Å). Its own record lists a doubt.", "r²SCAN": 6.7}, {"member": "Si(100)-(2×1), with one OH and one H on each dimer, and every OH on the same side of the row, after 3.4 exchanges per nm² of OH for F", "note": "In r²SCAN: The Ar is reflected, and keeps 2.46 eV (9.8% of its energy). Nothing else leaves within 428 fs. No bond is left broken or new. Its own record lists a doubt.", "r²SCAN": 9.8}, {"member": "Si(100)-(2×1), with one H on each dimer atom, after adding 5.1 HCl per nm²", "note": "In r²SCAN: The Ar hasn't left by the end, when it's 4.5 Å beneath the host's top, with 0.3 eV of kinetic energy. Once relaxed it lies 4.6 Å beneath the host's top, 2.77 Å from the nearest Si. Nothing leaves within 405 fs. Once relaxed, atoms of the slab that have moved by over 1 Å: 4 Si, 2 Cl and 5 H (the deepest began 7.6 Å beneath the host's top), of which 3 took a like atom's place (1 with no change of bonds, as when a group turns). The furthest move is 2.98 Å. Bonds between its remaining atoms that are broken: 3 Si–Si and 2 Si–H. New ones: 3 Si–Si and 2 Si–H (1.48 to 2.68 Å). Its own record lists a doubt."}, {"member": "Si(100)-(2×1), with one H on each dimer atom, after adding 5.1 HF per nm²", "note": "In r²SCAN: The Ar is reflected, and keeps 2.15 eV (8.6% of its energy). Nothing else leaves within 437 fs. Once relaxed, atoms of the slab that have moved by over 1 Å: 5 F and 4 H (the deepest began 1.7 Å beneath the host's top), of which 2 took a like atom's place (2 with no change of bonds, as when a group turns). The furthest move is 3.72 Å. Bonds between its remaining atoms that are broken: none. New ones: none. Its own record lists a doubt.", "r²SCAN": 8.6}, {"member": "Si(100)-(2×1), with one Cl on each dimer atom, after 6.8 exchanges per nm² of Cl for F", "note": "In r²SCAN: The Ar is still trapped at the end, and once relaxed lies 2.7 Å beneath the host's top, 2.87 Å from the nearest Si. Nothing leaves within 565 fs. Once relaxed, atoms of the slab that have moved by over 1 Å: 3 Si (the deepest began 3.8 Å beneath the host's top). The furthest move is 2.12 Å. Bonds between its remaining atoms that are broken: 2 Si–Si. New ones: 2 Si–Si (2.75 Å). Its own record lists a doubt.", "r²SCAN": 0.0}, {"member": "Si(100)-(2×1), with one H on each dimer atom, after 6.8 exchanges per nm² of H for Cl", "note": "In r²SCAN: The Ar is reflected, and keeps 0.82 eV (3.3% of its energy). Nothing else leaves within 700 fs. No bond is left broken or new. Its own record lists a doubt.", "r²SCAN": 3.3}, {"member": "bare Si(100), with buckled dimers (p(2×2)), after adding 8.5 F per nm²", "note": "In r²SCAN: The Ar is reflected, and keeps 0.24 eV (0.9% of its energy). Nothing else leaves within 517 fs. Once relaxed, atoms of the slab that have moved by over 1 Å: 2 Si and 1 F (the deepest began 5.4 Å beneath the host's top). The furthest move is 5.84 Å. Bonds between its remaining atoms that are broken: 2 Si–Si and 1 Si–F. New ones: 2 Si–Si and 1 Si–F (1.87 to 2.51 Å).", "r²SCAN": 0.9}, {"member": "bare Si(100), with buckled dimers (p(2×2)), after adding 10.2 Cl per nm²", "note": "In r²SCAN: The Ar is reflected, and keeps 2.09 eV (8.4% of its energy). Nothing else leaves within 506 fs. Once relaxed, atoms of the slab that have moved by over 1 Å: 3 Cl (the deepest began 3.0 Å beneath the host's top). The furthest move is 3.84 Å. Bonds between its remaining atoms that are broken: 1 Si–Cl. New ones: 2 Si–Cl (2.33 to 2.35 Å).", "r²SCAN": 8.4}, {"member": "bare Si(100), with buckled dimers (p(2×2)), after adding 13.5 Cl per nm²", "note": "In r²SCAN: The Ar is reflected, and keeps 0.93 eV (3.7% of its energy). Nothing else leaves within 732 fs. No bond is left broken or new. Its own record lists a doubt.", "r²SCAN": 3.7}, {"member": "bare Si(100), with buckled dimers (p(2×2)), after adding 13.5 F per nm²", "note": "In r²SCAN: The Ar is reflected, and keeps 1.18 eV (4.7% of its energy). Nothing else leaves within 336 fs. Once relaxed, atoms of the slab that have moved by over 1 Å: 3 Si and 6 F (the deepest began 2.4 Å beneath the host's top), of which 1 took a like atom's place (1 with no change of bonds, as when a group turns). The furthest move is 3.06 Å. Bonds between its remaining atoms that are broken: 3 Si–Si and 1 Si–F. New ones: 2 Si–Si and 2 Si–F (1.62 to 2.36 Å).", "r²SCAN": 4.7}]}, {"quantity": "the projectile's greatest depth beneath the top layer of Si atoms, in Å", "methods_and_checks": ["Each value is from one trajectory of a neutral atom into a slab at rest, by Born–Oppenheimer dynamics in VASP in the functional that is named. It hasn't been checked against measurements. That layer's height is the one above which the slab at rest has about one such atom per 30 Å²."], "members": [{"member": "Si(100)-(2×1), with one Br on each dimer atom", "note": "Its highest Si, which is bonded to 3 Si and 1 Br, lies 0.0 Å above that layer, and its highest atom of any kind 2.1 Å.", "r²SCAN": -2.56}, {"member": "Si(100)-(2×1), with one Cl on each dimer atom", "note": "Its highest Si, which is bonded to 3 Si and 1 Cl, lies 0.0 Å above that layer, and its highest atom of any kind 1.9 Å. Its own record lists a doubt.", "r²SCAN": 4.11}, {"member": "Si(100)-(2×1), with one F on each dimer atom", "note": "Its highest Si, which is bonded to 3 Si and 1 F, lies 0.0 Å above that layer, and its highest atom of any kind 1.5 Å.", "r²SCAN": 3.98}, {"member": "Si(100)-(2×1), with one H on each dimer atom", "note": "Its highest Si, which is bonded to 3 Si and 1 H, lies 0.0 Å above that layer, and its highest atom of any kind 1.4 Å. Its own record lists a doubt.", "r²SCAN": 3.83}, {"member": "Si(100)-(2×1), with one NH₂ and one H on each dimer, and every NH₂ on the same side of the row", "note": "Its highest Si, which is bonded to 3 Si and 1 N, lies 0.0 Å above that layer, and its highest atom of any kind 2.3 Å. Its own record lists a doubt.", "r²SCAN": 2.44}, {"member": "Si(100)-(2×1), with one OH and one H on each dimer, and every OH on the same side of the row", "note": "Its highest Si, which is bonded to 3 Si and 1 O, lies 0.0 Å above that layer, and its highest atom of any kind 2.0 Å. Its own record lists a doubt.", "r²SCAN": 1.18}, {"member": "bare Si(100), with buckled dimers (p(2×2))", "note": "Its highest Si, which is bonded to 3 Si, lies 0.0 Å above that layer, and its highest atom of any kind 0.0 Å.", "r²SCAN": 1.28}, {"member": "Si(100)-(2×1), with one H on each dimer atom, after adding 2.5 HCl per nm²", "note": "Its highest Si, which is bonded to 1 Si, 2 Cl and 1 H, lies 2.1 Å above that layer, and its highest atom of any kind 3.1 Å. Its own record lists a doubt.", "r²SCAN": -0.35, "PBEsol": -0.18, "RPBE": -0.29}, {"member": "Si(100)-(2×1), with one Cl on each dimer atom, after 3.4 exchanges per nm² of Cl for F", "note": "Its highest Si, which is bonded to 3 Si and 1 F, lies 0.0 Å above that layer, and its highest atom of any kind 1.9 Å.", "r²SCAN": 1.08}, {"member": "Si(100)-(2×1), with one H on each dimer atom, after 3.4 exchanges per nm² of H for F", "note": "Its highest Si, which is bonded to 3 Si and 1 H, lies 0.0 Å above that layer, and its highest atom of any kind 1.5 Å.", "r²SCAN": 0.8}, {"member": "Si(100)-(2×1), with one OH and one H on each dimer, and every OH on the same side of the row, after 3.4 exchanges per nm² of OH for Cl", "note": "Its highest Si, which is bonded to 3 Si and 1 H, lies 0.0 Å above that layer, and its highest atom of any kind 1.9 Å. Its own record lists a doubt.", "r²SCAN": 1.57}, {"member": "Si(100)-(2×1), with one OH and one H on each dimer, and every OH on the same side of the row, after 3.4 exchanges per nm² of OH for F", "note": "Its highest Si, which is bonded to 3 Si and 1 H, lies 0.0 Å above that layer, and its highest atom of any kind 1.5 Å. Its own record lists a doubt.", "r²SCAN": 1.17}, {"member": "Si(100)-(2×1), with one H on each dimer atom, after adding 5.1 HCl per nm²", "note": "Its highest Si, which is bonded to 1 Si and 3 Cl, lies 2.1 Å above that layer, and its highest atom of any kind 3.2 Å. Its own record lists a doubt.", "r²SCAN": 3.24}, {"member": "Si(100)-(2×1), with one H on each dimer atom, after adding 5.1 HF per nm²", "note": "Its highest Si, which is bonded to 1 Si and 3 H, lies 1.5 Å above that layer, and its highest atom of any kind 2.5 Å. Its own record lists a doubt.", "r²SCAN": 2.74}, {"member": "Si(100)-(2×1), with one Cl on each dimer atom, after 6.8 exchanges per nm² of Cl for F", "note": "Its highest Si, which is bonded to 3 Si and 1 F, lies 0.0 Å above that layer, and its highest atom of any kind 1.5 Å. Its own record lists a doubt.", "r²SCAN": 3.93}, {"member": "Si(100)-(2×1), with one H on each dimer atom, after 6.8 exchanges per nm² of H for Cl", "note": "Its highest Si, which is bonded to 3 Si and 1 Cl, lies 0.0 Å above that layer, and its highest atom of any kind 1.9 Å. Its own record lists a doubt.", "r²SCAN": 1.44}, {"member": "bare Si(100), with buckled dimers (p(2×2)), after adding 8.5 F per nm²", "note": "Its highest Si, which is bonded to 2 Si and 2 F, lies 0.1 Å above that layer, and its highest atom of any kind 1.5 Å.", "r²SCAN": -0.96}, {"member": "bare Si(100), with buckled dimers (p(2×2)), after adding 10.2 Cl per nm²", "note": "Its highest Si, which is bonded to 1 Si and 3 Cl, lies 2.8 Å above that layer, and its highest atom of any kind 3.8 Å.", "r²SCAN": 1.3}, {"member": "bare Si(100), with buckled dimers (p(2×2)), after adding 13.5 Cl per nm²", "note": "Its highest Si, which is bonded to 1 Si and 3 Cl, lies 3.4 Å above that layer, and its highest atom of any kind 5.3 Å. Its own record lists a doubt.", "r²SCAN": 3.81}, {"member": "bare Si(100), with buckled dimers (p(2×2)), after adding 13.5 F per nm²", "note": "Its highest Si, which is bonded to 2 Si and 2 F, lies 0.2 Å above that layer, and its highest atom of any kind 1.2 Å.", "r²SCAN": -1.15}]}, {"quantity": "the greatest kinetic energy of any of the slab's atoms, in eV", "methods_and_checks": ["Each value is from one trajectory of a neutral atom into a slab at rest, by Born–Oppenheimer dynamics in VASP in the functional that is named. It hasn't been checked against measurements."], "members": [{"member": "Si(100)-(2×1), with one Br on each dimer atom", "r²SCAN": 11.06}, {"member": "Si(100)-(2×1), with one Cl on each dimer atom", "note": "Its own record lists a doubt.", "r²SCAN": 11.79}, {"member": "Si(100)-(2×1), with one F on each dimer atom", "r²SCAN": 3.83}, {"member": "Si(100)-(2×1), with one H on each dimer atom", "note": "Its own record lists a doubt.", "r²SCAN": 12.11}, {"member": "Si(100)-(2×1), with one NH₂ and one H on each dimer, and every NH₂ on the same side of the row", "note": "Its own record lists a doubt.", "r²SCAN": 11.07}, {"member": "Si(100)-(2×1), with one OH and one H on each dimer, and every OH on the same side of the row", "note": "Its own record lists a doubt.", "r²SCAN": 3.35}, {"member": "bare Si(100), with buckled dimers (p(2×2))", "r²SCAN": 4.22}, {"member": "Si(100)-(2×1), with one H on each dimer atom, after adding 2.5 HCl per nm²", "note": "Its own record lists a doubt.", "r²SCAN": 11.32, "PBEsol": 12.37, "RPBE": 11.13}, {"member": "Si(100)-(2×1), with one Cl on each dimer atom, after 3.4 exchanges per nm² of Cl for F", "r²SCAN": 3.2}, {"member": "Si(100)-(2×1), with one H on each dimer atom, after 3.4 exchanges per nm² of H for F", "r²SCAN": 3.83}, {"member": "Si(100)-(2×1), with one OH and one H on each dimer, and every OH on the same side of the row, after 3.4 exchanges per nm² of OH for Cl", "note": "Its own record lists a doubt.", "r²SCAN": 5.84}, {"member": "Si(100)-(2×1), with one OH and one H on each dimer, and every OH on the same side of the row, after 3.4 exchanges per nm² of OH for F", "note": "Its own record lists a doubt.", "r²SCAN": 3.33}, {"member": "Si(100)-(2×1), with one H on each dimer atom, after adding 5.1 HCl per nm²", "note": "Its own record lists a doubt.", "r²SCAN": 2.13}, {"member": "Si(100)-(2×1), with one H on each dimer atom, after adding 5.1 HF per nm²", "note": "Its own record lists a doubt.", "r²SCAN": 3.01}, {"member": "Si(100)-(2×1), with one Cl on each dimer atom, after 6.8 exchanges per nm² of Cl for F", "note": "Its own record lists a doubt.", "r²SCAN": 3.66}, {"member": "Si(100)-(2×1), with one H on each dimer atom, after 6.8 exchanges per nm² of H for Cl", "note": "Its own record lists a doubt.", "r²SCAN": 6.21}, {"member": "bare Si(100), with buckled dimers (p(2×2)), after adding 8.5 F per nm²", "r²SCAN": 12.7}, {"member": "bare Si(100), with buckled dimers (p(2×2)), after adding 10.2 Cl per nm²", "r²SCAN": 5.42}, {"member": "bare Si(100), with buckled dimers (p(2×2)), after adding 13.5 Cl per nm²", "note": "Its own record lists a doubt.", "r²SCAN": 3.04}, {"member": "bare Si(100), with buckled dimers (p(2×2)), after adding 13.5 F per nm²", "r²SCAN": 8.69}]}, {"quantity": "the potential energy at the step with the greatest force on the projectile, in eV", "methods_and_checks": ["Single points in VASP on structures from one r²SCAN trajectory for each member, counted from the slab at rest and the projectile far away. All the methods share those structures, and what an impact leaves is partly chance, so their agreement doesn't make a jump between members a trend. No such energy has been checked against a measurement."], "members": [{"member": "Si(100)-(2×1), with one Br on each dimer atom", "r²SCAN": 13.16, "r²SCAN+rVV10": 13.03, "PBEsol": 12.3, "RPBE": 13.29}, {"member": "Si(100)-(2×1), with one Cl on each dimer atom", "note": "Its own record lists a doubt.", "r²SCAN": 13.94, "r²SCAN+rVV10": 13.75, "PBEsol": 13.03, "RPBE": 14.48}, {"member": "Si(100)-(2×1), with one F on each dimer atom", "r²SCAN": 10.13, "r²SCAN+rVV10": 9.93, "PBEsol": 9.19, "RPBE": 10.57}, {"member": "Si(100)-(2×1), with one H on each dimer atom", "note": "Its own record lists a doubt.", "r²SCAN": 13.77, "r²SCAN+rVV10": 13.59, "PBEsol": 12.89, "RPBE": 14.29}, {"member": "Si(100)-(2×1), with one NH₂ and one H on each dimer, and every NH₂ on the same side of the row", "note": "Its own record lists a doubt.", "r²SCAN": 13.71, "r²SCAN+rVV10": 13.52, "PBEsol": 12.81, "RPBE": 14.22}, {"member": "Si(100)-(2×1), with one OH and one H on each dimer, and every OH on the same side of the row", "note": "Its own record lists a doubt.", "r²SCAN": 8.8, "r²SCAN+rVV10": 8.62, "PBEsol": 8.08, "RPBE": 9.23}, {"member": "bare Si(100), with buckled dimers (p(2×2))", "r²SCAN": 8.86, "r²SCAN+rVV10": 8.7, "PBEsol": 8.16, "RPBE": 9.32}, {"member": "Si(100)-(2×1), with one H on each dimer atom, after adding 2.5 HCl per nm²", "note": "Its own record lists a doubt.", "r²SCAN": 11.7, "r²SCAN+rVV10": 11.54, "PBEsol": 10.96, "RPBE": 12.12}, {"member": "Si(100)-(2×1), with one Cl on each dimer atom, after 3.4 exchanges per nm² of Cl for F", "r²SCAN": 13.0, "r²SCAN+rVV10": 12.77, "PBEsol": 11.86, "RPBE": 13.45}, {"member": "Si(100)-(2×1), with one H on each dimer atom, after 3.4 exchanges per nm² of H for F", "r²SCAN": 8.77, "r²SCAN+rVV10": 8.58, "PBEsol": 7.94, "RPBE": 9.02}, {"member": "Si(100)-(2×1), with one OH and one H on each dimer, and every OH on the same side of the row, after 3.4 exchanges per nm² of OH for Cl", "note": "Its own record lists a doubt.", "r²SCAN": 6.32, "r²SCAN+rVV10": 6.22, "PBEsol": 5.81, "RPBE": 6.48, "HSE06": 6.3}, {"member": "Si(100)-(2×1), with one OH and one H on each dimer, and every OH on the same side of the row, after 3.4 exchanges per nm² of OH for F", "note": "Its own record lists a doubt.", "r²SCAN": 8.69, "r²SCAN+rVV10": 8.51, "PBEsol": 7.98, "RPBE": 9.1}, {"member": "Si(100)-(2×1), with one H on each dimer atom, after adding 5.1 HCl per nm²", "note": "Its own record lists a doubt.", "r²SCAN": 15.89, "r²SCAN+rVV10": 15.65, "PBEsol": 13.83, "RPBE": 15.96}, {"member": "Si(100)-(2×1), with one H on each dimer atom, after adding 5.1 HF per nm²", "note": "Its own record lists a doubt.", "r²SCAN": 4.23, "r²SCAN+rVV10": 4.12, "PBEsol": 3.92, "RPBE": 4.68}, {"member": "Si(100)-(2×1), with one Cl on each dimer atom, after 6.8 exchanges per nm² of Cl for F", "note": "Its own record lists a doubt.", "r²SCAN": 10.25, "r²SCAN+rVV10": 10.04, "PBEsol": 9.3, "RPBE": 10.71}, {"member": "Si(100)-(2×1), with one H on each dimer atom, after 6.8 exchanges per nm² of H for Cl", "note": "Its own record lists a doubt.", "r²SCAN": 14.06, "r²SCAN+rVV10": 13.83, "PBEsol": 12.86, "RPBE": 14.61, "HSE06": 14.17}, {"member": "bare Si(100), with buckled dimers (p(2×2)), after adding 8.5 F per nm²", "r²SCAN": 7.37, "r²SCAN+rVV10": 7.27, "PBEsol": 6.98, "RPBE": 7.71}, {"member": "bare Si(100), with buckled dimers (p(2×2)), after adding 10.2 Cl per nm²", "r²SCAN": 7.1, "r²SCAN+rVV10": 6.92, "PBEsol": 6.46, "RPBE": 7.57}, {"member": "bare Si(100), with buckled dimers (p(2×2)), after adding 13.5 Cl per nm²", "note": "Its own record lists a doubt.", "r²SCAN": 13.87, "r²SCAN+rVV10": 13.61, "PBEsol": 12.26, "RPBE": 14.23}, {"member": "bare Si(100), with buckled dimers (p(2×2)), after adding 13.5 F per nm²", "r²SCAN": 8.69, "r²SCAN+rVV10": 8.59, "PBEsol": 8.32, "RPBE": 9.05}], "agreement": {"margin": 0.2, "all methods": {"on_each_member's_sign": {"agree": 20, "disagree": 0}, "on_each_pair's_order": {"agree": 167, "disagree": 0, "too_close_to_tell": 23}}, "r²SCAN+rVV10 against r²SCAN": {"on_each_member's_sign": {"agree": 20, "disagree": 0}, "on_each_pair's_order": {"agree": 171, "disagree": 0, "too_close_to_tell": 19}, "mean_difference": -0.176, "mean_absolute_difference_as_percent_of_the_mean_size": 1.7, "mean_absolute_difference_in_changes_between_members_as_percent_of_their_mean_size": 1.5}, "PBEsol against r²SCAN": {"on_each_member's_sign": {"agree": 20, "disagree": 0}, "on_each_pair's_order": {"agree": 168, "disagree": 0, "too_close_to_tell": 22}, "mean_difference": -0.868, "mean_absolute_difference_as_percent_of_the_mean_size": 8.2, "mean_absolute_difference_in_changes_between_members_as_percent_of_their_mean_size": 11.8}, "RPBE against r²SCAN": {"on_each_member's_sign": {"agree": 20, "disagree": 0}, "on_each_pair's_order": {"agree": 170, "disagree": 0, "too_close_to_tell": 20}, "mean_difference": 0.389, "mean_absolute_difference_as_percent_of_the_mean_size": 3.7, "mean_absolute_difference_in_changes_between_members_as_percent_of_their_mean_size": 4.0}, "HSE06 against r²SCAN": {"on_each_member's_sign": {"agree": 2, "disagree": 0}, "on_each_pair's_order": {"agree": 1, "disagree": 0}, "mean_difference": 0.045, "mean_absolute_difference_as_percent_of_the_mean_size": 0.6, "mean_absolute_difference_in_changes_between_members_as_percent_of_their_mean_size": 1.7}}}, {"quantity": "the lasting energy of the relaxed slab and of all that left it, in eV", "methods_and_checks": ["Single points in VASP on structures from one r²SCAN trajectory for each member, counted from the slab at rest and the projectile far away. All the methods share those structures, and what an impact leaves is partly chance, so their agreement doesn't make a jump between members a trend. No such energy has been checked against a measurement. The periodic cells are small, which can change what leaves and the damage. Such cells were tested against much larger ones with Ar, on a learned potential. Where either cell lost an atom off its top, both lost as many in about 70%. The counts of broken bonds differed by 28% of their mean. Bonds are judged by distance."], "members": [{"member": "Si(100)-(2×1), with one Br on each dimer atom", "note": "One k-point couples the damage to its periodic images, so each method's value includes +0.29 eV, by which a shifted 2×2 mesh changes r²SCAN's on the same structures.", "r²SCAN": 6.41, "r²SCAN+rVV10": 6.26, "PBEsol": 5.62, "RPBE": 6.76}, {"member": "Si(100)-(2×1), with one Cl on each dimer atom", "note": "The impact reaches the slab's back, so the slab wasn't relaxed. Its own record lists a doubt."}, {"member": "Si(100)-(2×1), with one F on each dimer atom", "note": "One k-point couples the damage to its periodic images, so each method's value includes +0.34 eV, by which a shifted 2×2 mesh changes r²SCAN's on the same structures.", "r²SCAN": 5.4, "r²SCAN+rVV10": 5.24, "PBEsol": 4.96, "RPBE": 5.46}, {"member": "Si(100)-(2×1), with one H on each dimer atom", "note": "The impact reaches the slab's back, so the slab wasn't relaxed. Its own record lists a doubt."}, {"member": "Si(100)-(2×1), with one NH₂ and one H on each dimer, and every NH₂ on the same side of the row", "note": "One k-point couples the damage to its periodic images, so each method's value includes +0.72 eV, by which a shifted 2×2 mesh changes r²SCAN's on the same structures. Its own record lists a doubt.", "r²SCAN": 7.56, "r²SCAN+rVV10": 7.39, "PBEsol": 6.48, "RPBE": 7.43}, {"member": "Si(100)-(2×1), with one OH and one H on each dimer, and every OH on the same side of the row", "note": "No bond is left broken or new. Its own record lists a doubt."}, {"member": "bare Si(100), with buckled dimers (p(2×2))", "note": "No bond is left broken or new."}, {"member": "Si(100)-(2×1), with one H on each dimer atom, after adding 2.5 HCl per nm²", "note": "One k-point couples the damage to its periodic images, so each method's value includes +0.17 eV, by which a shifted 2×2 mesh changes r²SCAN's on the same structures. Its own record lists a doubt.", "r²SCAN": 3.22, "r²SCAN+rVV10": 3.2, "PBEsol": 2.76, "RPBE": 3.13}, {"member": "Si(100)-(2×1), with one Cl on each dimer atom, after 3.4 exchanges per nm² of Cl for F", "note": "No bond is left broken or new."}, {"member": "Si(100)-(2×1), with one H on each dimer atom, after 3.4 exchanges per nm² of H for F", "note": "One k-point couples the damage to its periodic images, so each method's value includes +0.11 eV, by which a shifted 2×2 mesh changes r²SCAN's on the same structures.", "r²SCAN": 2.13, "r²SCAN+rVV10": 2.1, "PBEsol": 2.21, "RPBE": 2.27}, {"member": "Si(100)-(2×1), with one OH and one H on each dimer, and every OH on the same side of the row, after 3.4 exchanges per nm² of OH for Cl", "note": "One k-point couples the damage to its periodic images, so each method's value includes +0.17 eV, by which a shifted 2×2 mesh changes r²SCAN's on the same structures. Its own record lists a doubt.", "r²SCAN": 2.4, "r²SCAN+rVV10": 2.35, "PBEsol": 2.15, "RPBE": 2.39}, {"member": "Si(100)-(2×1), with one OH and one H on each dimer, and every OH on the same side of the row, after 3.4 exchanges per nm² of OH for F", "note": "No bond is left broken or new. Its own record lists a doubt."}, {"member": "Si(100)-(2×1), with one H on each dimer atom, after adding 5.1 HCl per nm²", "note": "One k-point couples the damage to its periodic images, so each method's value includes +0.45 eV, by which a shifted 2×2 mesh changes r²SCAN's on the same structures. Its own record lists a doubt."}, {"member": "Si(100)-(2×1), with one H on each dimer atom, after adding 5.1 HF per nm²", "note": "One k-point couples the damage to its periodic images, so each method's value includes +0.03 eV, by which a shifted 2×2 mesh changes r²SCAN's on the same structures. Its own record lists a doubt.", "r²SCAN": 0.62, "r²SCAN+rVV10": 0.67, "PBEsol": 0.53, "RPBE": 0.54}, {"member": "Si(100)-(2×1), with one Cl on each dimer atom, after 6.8 exchanges per nm² of Cl for F", "note": "One k-point couples the damage to its periodic images, so each method's value includes +0.55 eV, by which a shifted 2×2 mesh changes r²SCAN's on the same structures. Its own record lists a doubt.", "r²SCAN": 7.9, "r²SCAN+rVV10": 7.73, "PBEsol": 6.85, "RPBE": 7.71}, {"member": "Si(100)-(2×1), with one H on each dimer atom, after 6.8 exchanges per nm² of H for Cl", "note": "No bond is left broken or new. Its own record lists a doubt."}, {"member": "bare Si(100), with buckled dimers (p(2×2)), after adding 8.5 F per nm²", "note": "One k-point couples the damage to its periodic images, so each method's value includes +0.23 eV, by which a shifted 2×2 mesh changes r²SCAN's on the same structures.", "r²SCAN": 6.56, "r²SCAN+rVV10": 6.5, "PBEsol": 5.59, "RPBE": 6.06}, {"member": "bare Si(100), with buckled dimers (p(2×2)), after adding 10.2 Cl per nm²", "note": "One k-point couples the damage to its periodic images, so each method's value includes +0.04 eV, by which a shifted 2×2 mesh changes r²SCAN's on the same structures.", "r²SCAN": 2.4, "r²SCAN+rVV10": 2.35, "PBEsol": 1.9, "RPBE": 2.35}, {"member": "bare Si(100), with buckled dimers (p(2×2)), after adding 13.5 Cl per nm²", "note": "No bond is left broken or new. Its own record lists a doubt."}, {"member": "bare Si(100), with buckled dimers (p(2×2)), after adding 13.5 F per nm²", "note": "One k-point couples the damage to its periodic images, so each method's value includes +0.11 eV, by which a shifted 2×2 mesh changes r²SCAN's on the same structures.", "r²SCAN": 2.95, "r²SCAN+rVV10": 2.96, "PBEsol": 2.59, "RPBE": 2.99}]}]}